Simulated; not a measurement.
{"material": "Pnma BiF₃(101) on P6₃/mmc SrIn₂P₂(0001)", "family": "junctions of semiconductors and insulators", "design": {"substrate": "SrIn2P2", "film": "BiF3", "fit": 1}, "method": "One abrupt interface between two stoichiometric slabs in vacuum, at 0 K, with the film strained to the substrate. Indices are on the axes of each space group's standard setting. Each crystal was relaxed beforehand in r²SCAN+rVV10 in VASP. The learned potential PET-MAD ranked its faces and endings, and with D3 chose the arrangement, and but for magnetic metals and some other magnets set the film's thinning and inner displacements and each slab's far face, which DFT holds as they are. r²SCAN+rVV10 in our DFT code (PAW, 480 eV, dipole correction) relaxed up to 6 Å on each side of the interface, and the same atoms of each slab alone, for up to three pairs of endings. The values are those of the pair with the highest work of separation less the cost of its two cuts, which is the potential's less what the bare slabs gain in DFT. Band edges are those of the unstrained bulk crystals in HSE06, plus any spin–orbit shift, lined up by the atoms' potentials in each slab's middle, and followed to the interface along any field there. The spin–orbit shifts of BiF₃ are HSE06's own, on that build. They're how far the whole zone's edges move, against the mean potential, when the coupling is turned on. The spin–orbit shifts of SrIn₂P₂ are from r²SCAN in VASP. For SrIn₂P₂, VASP's first run ended with a residual of over 0.02 in its density, so the shifts are a second's, which left the kinetic energy's density unmixed.", "check_against_measurements": {"summary": "The valence offsets were compared with published measurements on 103 pairs, whatever face was measured, and the conduction offsets on 40, many of them derived from measured gaps. They were 0.91 and 0.93 eV off (root mean square). Half of the valence offsets were within 0.38 eV, but 19 missed by over 1 eV, and the worst by 3.9 eV. Sorted afterwards, those with a face that is said to be made neutral by a partly filled plane, or with a warning of a field, did no better than predicting no change, and those with a gap of over 6 eV were about 1.2 eV off. The work and the dipole are unchecked. About a fifth of the library was added after this comparison: most of its magnets, ordered alloys and semimetals, every crystal of over 24 atoms, and those with Pr, Nd or a noble gas.", "properties": {"valence offset": {"bar": "missed, with a mean error in a change of 0.92 eV, against a bar of 0.35 and 1.76 for predicting no change", "least_change_taken_as_resolved": "0.95 eV"}, "conduction offset": {"bar": "missed, with a mean error in a change of 0.70 eV, against a bar of 0.35 and 1.42 for predicting no change", "least_change_taken_as_resolved": "0.95 eV"}}}, "warnings": ["Nothing tests how far the two crystals would react in time, or whether this interface could be grown. Other faces, endings or oxygen contents can give very different values."], "caution": "Some of these results are doubtful; see the notes after them.", "substrate": {"formula": "SrIn2P2", "space_group": "P6_3/mmc", "lattice_lengths_A": [4.108, 4.108, 17.88], "face": "(0001)", "cells_in_the_ending": 1, "outer_planes_before_relaxing": "In, P at 1.1 Å", "on_the_relaxed_bare_face": "each element's outermost atom lies at a depth of 0.0 Å for In, 1.6 Å for P and 3.6 Å for Sr", "hse06_gap_eV": 1.0, "r2scan_rvv10_gap_without_spin_orbit_coupling_eV": 0.78, "spin_orbit_coupling_included": true, "bare_ionisation_energy_eV": 4.54, "bare_electron_affinity_eV": 3.54}, "film": {"formula": "BiF3", "space_group": "Pnma", "lattice_lengths_A": [6.781, 7.146, 4.369], "face": "(101)", "cells_in_the_ending": 1, "outer_planes_before_relaxing": "F, F at 0.5 Å, BiF₂ at 1.2 Å, BiF₂ at 1.8 Å (the cut goes through a plane of F₂, and leaves it partly filled, with F)", "on_the_relaxed_bare_face": "each element's outermost atom lies at a depth of 0.0 Å for F and 1.3 Å for Bi", "note": "The lattice lengths are the unstrained crystal's, and the bare levels the strained film's.", "hse06_gap_eV": 5.42, "r2scan_rvv10_gap_without_spin_orbit_coupling_eV": 5.67, "spin_orbit_coupling_included": true, "bare_ionisation_energy_eV": 9.47, "bare_electron_affinity_eV": 4.06}, "fit": "1 cell of BiF₃(101) on 4 of SrIn₂P₂(0001), with [010] along [1-100], in 58.4 Å² and 140 atoms; the film is strained by +1.8% and −0.4% in the plane and −0.6% along its normal", "values": {"valence_offset_eV": -4.46, "conduction_offset_eV": -0.04, "work_of_separation_J_per_m2": 0.92, "shortest_distance_across_A": 2.1, "interface_dipole_eV": 0.48, "alignment": "between types I and II, as the two conduction edges are nearly level"}, "standard_errors": {}, "definitions": {"valence_offset_eV": "The film's valence edge less the substrate's.", "conduction_offset_eV": "The film's conduction edge less the substrate's.", "work_of_separation_J_per_m2": "The energy to part the interface into two relaxed slabs, with the film still strained.", "shortest_distance_across_A": "The shortest distance between an atom of the substrate and one of the film.", "interface_dipole_eV": "How far joining raises the film's levels against the substrate's, from where a common vacuum level puts them."}, "search": ["the learned potential PET-MAD, with D3's dispersion, relaxed 32 placings, and has a work of separation of 0.97 J/m² for this one", "SrIn₂P₂ ends, before relaxing and in one cell of its face, in In, P at 1.1 Å", "BiF₃ ends, before relaxing and in one cell of its face, in F, F at 0.5 Å, BiF₂ at 1.2 Å, BiF₂ at 1.8 Å (the cut goes through a plane of F₂, and leaves it partly filled, with F)"], "other_endings": [], "bonding": "shortest distance across 2.10 Å (F–In, the film's atom first); contacts within 1.17 times their covalent radii and 0.7 Å of both atoms' shortest: F–In 3.4 per nm² at 2.10–2.11 Å, Bi–In 1.7 per nm² at 2.95 Å", "structure": {"cell_A": [[0.0, 7.115, 0.0], [-8.215, 0.0, 0.0], [0.0, 0.0, 57.6]], "symbols": "In P Sr P In In P Sr P In In P Sr P In In P Sr P In In P Sr P In In P Sr P In In P Sr P In In P Sr P In In P Sr P In In P Sr P In In P Sr P In In P Sr P In F F F F Bi F F Bi Bi F F Bi F F F F F F F F Bi F F Bi Bi F F Bi F F F F F F F F Bi F F Bi Bi F F Bi F F F F F F F F Bi F F Bi Bi F F Bi F F F F F F F F Bi F F Bi Bi F F Bi F F F F", "substrate_atoms": 60, "positions_from_the_learned_potential_A": [[-2.05, 1.19, 6.55], [-4.11, 2.37, 7.77], [-4.11, 0.0, 9.69], [-2.05, 1.19, 11.68], [-4.11, 2.37, 12.81], [-4.11, 2.37, 15.59], [-2.05, 1.19, 16.72], [-4.11, 0.0, 18.67], [-4.11, 2.37, 20.62], [-2.05, 1.19, 21.75], [-2.05, 1.19, 24.53], [-4.11, 2.37, 25.66], [-4.13, 7.11, 27.64], [-2.12, 1.16, 29.7], [-4.31, 2.41, 30.8], [-4.11, 4.74, 6.55], [-6.16, 5.93, 7.77], [-6.16, 3.56, 9.69], [-4.11, 4.74, 11.68], [-6.16, 5.93, 12.81], [-6.16, 5.93, 15.59], [-4.11, 4.74, 16.72], [-6.16, 3.56, 18.67], [-6.16, 5.93, 20.62], [-4.11, 4.74, 21.75], [-4.11, 4.74, 24.53], [-6.16, 5.93, 25.66], [-6.14, 3.58, 27.64], [-4.15, 4.75, 29.57], [-6.13, 6.01, 31.2], [-6.16, 1.19, 6.55], [0.0, 2.37, 7.77], [-8.21, 0.0, 9.69], [-6.16, 1.19, 11.68], [0.0, 2.37, 12.81], [0.0, 2.37, 15.59], [-6.16, 1.19, 16.72], [0.0, 0.0, 18.67], [0.0, 2.37, 20.62], [-6.16, 1.19, 21.75], [-6.16, 1.19, 24.53], [0.0, 2.37, 25.66], [-8.2, 7.1, 27.62], [-6.16, 1.15, 29.46], [-8.21, 2.37, 30.42], [-0.0, 4.74, 6.55], [-2.05, 5.93, 7.77], [-2.05, 3.56, 9.69], [0.0, 4.74, 11.68], [-2.05, 5.93, 12.81], [-2.05, 5.93, 15.59], [0.0, 4.74, 16.72], [-2.05, 3.56, 18.67], [-2.05, 5.93, 20.62], [0.0, 4.74, 21.75], [0.0, 4.74, 24.53], [-2.05, 5.93, 25.66], [-2.07, 3.54, 27.64], [-8.15, 4.78, 29.58], [-2.06, 5.84, 30.49], [-1.97, 6.24, 51.05], [-6.38, 6.24, 50.5], [-8.13, 1.37, 50.2], [-8.15, 4.03, 50.19], [-3.9, 6.25, 49.76], [-4.64, 1.4, 49.51], [-4.63, 4.0, 49.52], [-0.11, 6.25, 49.56], [-6.9, 2.69, 48.95], [-2.33, 0.48, 48.83], [-2.34, 4.93, 48.82], [-3.08, 2.7, 48.32], [-6.91, 0.48, 48.08], [-6.9, 4.92, 48.08], [-0.49, 2.7, 47.64], [-4.4, 6.25, 47.58], [-4.92, 2.7, 47.09], [-0.63, 6.26, 46.8], [-2.52, 1.43, 46.39], [-2.53, 3.97, 46.39], [-6.6, 6.26, 46.17], [-7.11, 1.43, 45.64], [-7.11, 3.98, 45.65], [-2.72, 6.26, 45.65], [-0.89, 2.7, 45.21], [-4.74, 0.44, 45.21], [-4.73, 4.97, 45.2], [-5.34, 2.7, 44.71], [-1.1, 0.44, 44.48], [-1.1, 4.96, 44.48], [-2.94, 2.71, 43.9], [-6.87, 6.27, 43.82], [-7.36, 2.71, 43.39], [-3.08, 6.26, 43.31], [-4.92, 1.41, 42.73], [-4.93, 4.0, 42.72], [-0.68, 6.26, 42.49], [-1.28, 1.4, 42.01], [-1.28, 3.98, 42.01], [-5.13, 6.26, 41.99], [-3.3, 2.7, 41.56], [-7.15, 0.44, 41.56], [-7.14, 4.97, 41.55], [-7.75, 2.7, 41.06], [-3.51, 0.44, 40.83], [-3.51, 4.96, 40.83], [-5.35, 2.71, 40.24], [-1.06, 6.27, 40.16], [-1.56, 2.71, 39.74], [-5.49, 6.26, 39.66], [-7.33, 1.41, 39.08], [-7.34, 4.0, 39.07], [-3.09, 6.26, 38.84], [-3.69, 1.4, 38.35], [-3.69, 3.98, 38.36], [-7.54, 6.26, 38.34], [-5.7, 2.65, 37.92], [-1.34, 0.45, 37.92], [-1.35, 4.99, 37.8], [-1.98, 2.7, 37.44], [-5.9, 0.43, 37.13], [-5.91, 4.91, 36.9], [-7.69, 2.61, 36.63], [-3.53, 6.29, 36.33], [-3.95, 2.7, 36.22], [-7.94, 6.35, 36.07], [-1.66, 1.31, 35.41], [-1.5, 3.93, 35.18], [-5.64, 6.17, 35.09], [-5.77, 1.67, 34.41], [-6.94, 4.54, 34.31], [-1.71, 6.22, 34.72], [-7.98, 2.46, 34.28], [-3.48, 0.24, 33.73], [-4.15, 4.79, 34.17], [-3.66, 2.5, 33.69], [-8.2, 0.21, 33.68], [-1.81, 5.5, 32.55], [-1.53, 2.5, 32.76], [-7.16, 2.67, 32.2]], "relaxed_positions_A": [[-2.05, 1.19, 6.55], [-4.11, 2.37, 7.77], [-4.11, 0.0, 9.69], [-2.05, 1.19, 11.68], [-4.11, 2.37, 12.81], [-4.11, 2.37, 15.59], [-2.05, 1.19, 16.72], [-4.11, 0.0, 18.67], [-4.11, 2.37, 20.62], [-2.05, 1.19, 21.75], [-2.05, 1.19, 24.53], [-4.11, 2.37, 25.66], [-4.14, 7.11, 27.62], [-2.12, 1.16, 29.67], [-4.28, 2.41, 30.73], [-4.11, 4.74, 6.55], [-6.16, 5.93, 7.77], [-6.16, 3.56, 9.69], [-4.11, 4.74, 11.68], [-6.16, 5.93, 12.81], [-6.16, 5.93, 15.59], [-4.11, 4.74, 16.72], [-6.16, 3.56, 18.67], [-6.16, 5.93, 20.62], [-4.11, 4.74, 21.75], [-4.11, 4.74, 24.53], [-6.16, 5.93, 25.66], [-6.14, 3.58, 27.63], [-4.17, 4.78, 29.6], [-6.1, 6.04, 31.27], [-6.16, 1.19, 6.55], [0.0, 2.37, 7.77], [-8.21, 0.0, 9.69], [-6.16, 1.19, 11.68], [0.0, 2.37, 12.81], [0.0, 2.37, 15.59], [-6.16, 1.19, 16.72], [0.0, 0.0, 18.67], [0.0, 2.37, 20.62], [-6.16, 1.19, 21.75], [-6.16, 1.19, 24.53], [0.0, 2.37, 25.66], [-8.2, 7.1, 27.6], [-6.18, 1.13, 29.5], [-8.23, 2.39, 30.4], [-0.0, 4.74, 6.55], [-2.05, 5.93, 7.77], [-2.05, 3.56, 9.69], [0.0, 4.74, 11.68], [-2.05, 5.93, 12.81], [-2.05, 5.93, 15.59], [0.0, 4.74, 16.72], [-2.05, 3.56, 18.67], [-2.05, 5.93, 20.62], [0.0, 4.74, 21.75], [0.0, 4.74, 24.53], [-2.05, 5.93, 25.66], [-2.08, 3.55, 27.63], [-8.12, 4.81, 29.62], [-2.05, 5.84, 30.48], [-1.92, 6.27, 50.95], [-6.34, 6.28, 50.41], [-8.08, 1.4, 50.11], [-8.1, 4.06, 50.09], [-3.86, 6.29, 49.66], [-4.59, 1.44, 49.41], [-4.58, 4.03, 49.42], [-0.07, 6.28, 49.47], [-6.86, 2.73, 48.86], [-2.29, 0.51, 48.74], [-2.29, 4.96, 48.73], [-3.04, 2.73, 48.23], [-6.86, 0.52, 47.99], [-6.86, 4.95, 47.99], [-0.45, 2.73, 47.55], [-4.35, 6.29, 47.49], [-4.87, 2.73, 47.0], [-0.58, 6.29, 46.7], [-2.48, 1.47, 46.3], [-2.48, 4.0, 46.3], [-6.55, 6.29, 46.08], [-7.06, 1.46, 45.54], [-7.06, 4.01, 45.55], [-2.68, 6.29, 45.56], [-0.84, 2.74, 45.12], [-4.69, 0.47, 45.12], [-4.68, 5.0, 45.11], [-5.29, 2.73, 44.62], [-1.05, 0.47, 44.39], [-1.05, 5.0, 44.39], [-2.89, 2.74, 43.8], [-6.82, 6.3, 43.72], [-7.32, 2.74, 43.3], [-3.03, 6.29, 43.22], [-4.87, 1.44, 42.63], [-4.88, 4.03, 42.63], [-0.63, 6.29, 42.4], [-1.23, 1.44, 41.91], [-1.24, 4.02, 41.92], [-5.08, 6.29, 41.9], [-3.25, 2.74, 41.47], [-7.1, 0.47, 41.46], [-7.09, 5.0, 41.46], [-7.7, 2.73, 40.97], [-3.46, 0.47, 40.73], [-3.46, 5.0, 40.74], [-5.3, 2.74, 40.15], [-1.02, 6.3, 40.07], [-1.51, 2.74, 39.65], [-5.44, 6.29, 39.57], [-7.28, 1.44, 38.98], [-7.29, 4.03, 38.98], [-3.04, 6.29, 38.74], [-3.64, 1.44, 38.26], [-3.65, 4.02, 38.27], [-7.49, 6.29, 38.25], [-5.67, 2.68, 37.79], [-1.3, 0.47, 37.84], [-1.32, 5.02, 37.73], [-1.96, 2.72, 37.34], [-5.92, 0.48, 37.03], [-5.93, 4.95, 36.83], [-7.67, 2.64, 36.56], [-3.4, 6.32, 36.34], [-3.96, 2.74, 36.15], [-7.93, 6.33, 35.99], [-1.64, 1.29, 35.37], [-1.46, 3.93, 35.16], [-5.69, 6.18, 34.89], [-5.75, 1.67, 34.37], [-6.91, 4.48, 34.31], [-1.75, 6.2, 34.68], [-7.96, 2.41, 34.22], [-3.49, 0.25, 33.66], [-4.08, 4.83, 34.21], [-3.63, 2.5, 33.6], [-8.16, 0.18, 33.6], [-1.85, 5.42, 32.54], [-1.51, 2.46, 32.69], [-7.15, 2.71, 32.17]], "largest_force_eV_per_A": 0.211}, "notes_on_the_results": {"warnings": ["Alone, the slab of SrIn₂P₂ has states deep in its gap, as a face that isn't fully reconstructed does. Its bare levels, the dipole and the work may therefore be far from a real surface's, and so may the line-up where the crystals hardly bond.", "BiF₃'s bare levels, and so the dipole, are those of its partly filled plane, and may be far from a real surface's. So may the line-up, where the crystals hardly bond.", "The joined cell has next to no gap in r²SCAN, so the offsets depend on how the states there are filled.", "The joined cell has rearranged, moving an atom of F in BiF₃ by 2.0 Å, and another search could end elsewhere.", "The crystals have begun to react or mix, and the values include that. These atoms have lost at least half of their shortest bonds to their own crystal, and are bonded to the other: 2 F of BiF₃ (from Bi to In).", "The comparison with measurements had no search of the whole zone, and took every spin–orbit shift from r²SCAN, so it doesn't test how the edges of BiF₃ are found here."]}, "run_times": ["structure search with the learned potential PET-MAD and D3 (140 atoms): 830 s on 16 vCPUs (AMD EPYC).", "r²SCAN+rVV10 potentials and edges of a bulk crystal in our DFT code, 2 runs (10 to 16 atoms): 6 to 7 s each on 16 vCPUs (AMD EPYC, Intel Xeon).", "HSE06 band edges of a bulk crystal in our DFT code, 2 runs (10 to 16 atoms): 7 to 12 s each on 16 vCPUs (AMD EPYC, Intel Xeon).", "r²SCAN+rVV10 relaxation of a slab in our DFT code, 3 runs (60 to 140 atoms): 37 to 457 s each on 16 vCPUs (AMD EPYC).", "r²SCAN+rVV10 single point of a slab in our DFT code, 3 runs (60 to 140 atoms): 43 to 328 s each on 16 vCPUs (AMD EPYC).", "HSE06 band edges of SrIn₂P₂, at listed points and over the zone, in our DFT code (10 atoms): 15 s on 16 vCPUs (AMD EPYC).", "HSE06 band edges of BiF₃, at listed points and over the zone, in our DFT code (16 atoms): 13 s on 16 vCPUs (AMD EPYC).", "HSE06 band edges of BiF₃ over the zone, without and with spin–orbit coupling, each started from r²SCAN, in our DFT code (16 atoms): 72 s on 16 vCPUs (Intel Xeon)."]}